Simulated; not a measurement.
{"film": "amorphous Ga–Sn oxide (Ga:Sn = 1:1)", "defect": "an oxygen vacancy", "series": "Oxygen vacancies in amorphous Ga–Sn oxide (Ga:Sn = 1:1), from site to site", "method": "Plane-wave PAW DFT in our DFT code, at the one k-point (¼, ¼, ¼) and at the film's own fixed lattice. r²SCAN found the structures, with the middle of a smooth cutoff at 330 eV in the searches and then at 540 eV. HSE06, DD-PBE0 and HISS are single points at those structures, at 510 eV. DD-PBE0 has 1/ε∞ = 0.279 of exact exchange, by the film's calculated ε∞, and HISS is a double range-separated hybrid. An even number of electrons was relaxed without spin, and then tested for a lower magnetic state in r²SCAN, but in the hybrids only at saddles with a narrow gap. \"HSE06, relaxed\" is no single point, but has each structure converged again in HSE06. At each charge DFT relaxed starting structures about the site, and for a full shell that stayed there a learned potential proposed more. The lowest form at the site was taken, which needn't be the lowest in the cell. Where hops were searched, it then settled, step by step, into any lower minimum that it reaches with its electrons kept, either over less than 0.2 eV or, if that minimum is no hop away, by a way no higher than its lowest hop. Values are for the settled form unless they say otherwise. A vacancy lies at that O site of the perfect film which is left over when all O are matched to those by the least movement, so it can move while trapped electrons stay on some of the same metals. An ionised one often settles at another site, and its main level then includes that move. Annealing, which wasn't done, would let an ionised one find lower sites and the glass close up further about it, and so raise its levels. Where no other start held two electrons, some moved metals or an O by 1 to 3 Å to make room for them, and how fast such a form arises is unknown. A hop moves an O or H by over 1.5 Å to another site, or changes what an H is bonded to. It keeps any trapped electrons at every minimum and saddle on its way, and in r²SCAN has a barrier back of at least 0.15 eV. Its barrier is r²SCAN's highest saddle over the start, with no zero-point energy or correction for images. Where it has several, those within 0.1 eV of that one were tested too, and some lower ones, as where its prefactor is large. Its rate adds the waiting time over any of them that lengthens the wait by a quarter or more in some method. An untested one may still be the slowest. A rate is along that one way, and counts no time in any minimum but the start. A hop's end may fall further. A single hop may be undone, so these aren't the activation energies of diffusion. Climbing-image nudged elastic bands (NEBs) ran towards the likeliest neighbouring minima. A saddle was sought at each hump, and any that converged was relaxed down both sides, until saddles, or NEBs with no hump, joined the two ends, or a few rounds had run. The lowest hops found are given, with each sort of end in turn. Rates are from harmonic transition-state theory with quantum modes and no thermal expansion, times Skodje and Truhlar's tunnelling factor for a parabolic barrier. A prefactor is one saddle's rate divided by exp(−barrier/kT), so it includes the zero-point energy, which the barrier leaves out. Every method's rate has r²SCAN's prefactor, in which any other mode within 15 cm⁻¹ of zero counts as 15. The modes are the whole cell's, at the lower cutoff. Structures and charges are r²SCAN's. A metal counts as bonded to O and to H within 2.35 and 2.2 Å for Ga and 2.6 and 2.35 Å for Sn. A bond to O is broken or made if it passes that by 0.15 Å on both sides. Coordinates are in Å from the O, the vacant site, the H or the middle of two H.", "film's_making": "The film is modelled by 6 cubic and periodic cells of 154 atoms, with no surface and no hydrogen of their own. They're fully oxidised (Ga at +3, Sn at +4), so no cation dopes them, and they have no carriers. A learned potential cooled each from a melt, at 30 K/ps from 1,900 to 700 K, at no pressure. Its cations began mixed at random, and cells so small can't show whether they would separate. r²SCAN relaxed the cells to zero pressure, though a cube keeps a shear stress, mostly of 1 to 2 GPa, and aged them: it put a vacancy (neutral, and +2) or a proton at each O, or a hydride beside each metal atom, relaxed, undid that and relaxed again, and kept forms that were over 0.04 eV lower with no O–O or metal–metal bond. A wider search can still find lower ones. A sputtered or ALD film isn't made so, and its structure may differ.", "known_errors": "A random sample of defects was repeated, across some tens of amorphous oxides of In or Sn with various other cations. At the same structures, 55 r²SCAN barriers differed in VASP by 0.04 eV (root mean square; 5% of their mean). Against the RPA at the same structures, 227 barriers differed by 14% of their mean in r²SCAN, 8% in HSE06, 7% in DD-PBE0 and 18% in HISS (root mean squares). On average r²SCAN's were 7% lower, and HISS's 7% higher. The following tests are of the same methods in amorphous In–Ga–Zn oxides, and not in this film. At 34 sites r²SCAN's search was repeated with twice the effort and another seed. Of their 50 lowest barriers, 37 stayed within 0.05 eV. The rest moved by a median of 24%, and three several-fold, mostly as the defect began in another form. At the full cutoff and with opposite finite differences, 12 hops' r²SCAN prefactors moved by 0.08 of a decade (root mean square; 20%), but the harmonic approximation itself wasn't tested. Converged again in cells eight times as large, in r²SCAN at the lower cutoff, 61 barriers moved by 0.10 eV (root mean square; 12% of their mean), and most where the defect rearranges the film widely. Nine more had saddles whose filled level lay over r²SCAN's conduction edge or within 0.3 eV of it, and at least four of those ionised. Even with their electrons kept at the defect, the nine fell by 25% on average (17% in HSE06 at those structures), and two by over 75%. ", "lab_check": "Nothing that this method gives for defects in this film has been checked against measurements. Against six measured amorphous oxides with Sn or Mg, HSE06's gaps were on average 31% too narrow, and HISS's and DD-PBE0's 12 and 15% off (root mean squares). What follows is of the same method in oxides of In, Ga and Zn alone. We found no measured barrier or rate that is known to be this defect's, so these values are unchecked. Models of films' anneals and transistors' drift that were built on like calculations have missed their tests against measurements.", "cell": {"atoms": "Ga28 Sn28 O98", "side_Å": 12.39, "film's_density_g/cm³": 5.95}, "site": "cell 6, site 125 (Sn3), an O that was chosen at random, apart from its cell's others", "charges": [{"charge": "+2", "start": {"vacant_O_site_in_the_perfect_film": {"its_metals_(and_how_many_O_each_has)": "Sn at 1.99 Å (6 O), Sn at 2.13 Å (6 O), Sn at 2.13 Å (7 O)", "Bader_charge_e": -1.29, "electron's_potential_energy_over_the_mean_at_O_eV": 0.19}}, "search": "11 relaxations at neighbouring places, 15 NEBs and 18 saddles", "hops": [{"hop": "the vacancy moves", "saddles_on_the_way": 2, "at_the_highest": "a rearrangement on the way", "film's_change": {"furthest_move": "O by 1.52 Å", "move_over_0.5_Å": "2 O, 1 Ga and 1 Sn", "bonds_broken": "1 Ga–O and 2 Sn–O", "bonds_made": "2 Ga–O and 2 Sn–O"}, "saddle": {"its_unstable_mode_moves_most": "O", "moving_O's_metals": "Sn at 1.96 Å (5 O), Sn at 1.99 Å (6 O)", "atoms_within_3.5_Å_of_the_moving_O_xyz": "O 0.00 0.00 0.00; Sn 1.54 1.21 -0.09; Sn -1.89 -0.24 -0.58; O 2.00 0.04 1.68; O -1.59 -2.22 0.31; Sn 0.39 0.33 2.81; O 0.94 2.10 -1.79; O -1.38 0.69 -2.51; O -2.77 0.21 1.22; O -0.93 -1.08 2.71; Sn 1.11 -1.95 -2.50; O 1.68 2.70 1.24; O -0.57 2.11 2.68; O 2.45 -0.43 -2.43", "imaginary_wavenumber_cm⁻¹": 101}, "end": {"metals_about_the_emptied_site": "Sn3"}, "end_over_the_start_eV": {"r²SCAN": 0.29, "HSE06": 0.34, "DD-PBE0": 0.36, "HISS": 0.45, "HSE06, relaxed": 0.32}, "barrier_eV": {"r²SCAN": 0.75, "HSE06": 0.69, "DD-PBE0": 0.68, "HISS": 0.67, "HSE06, relaxed": 0.67}, "barrier's_range_across_methods": {"eV": 0.07, "percent_of_their_mean": 11}, "zero-point_change_eV": 0.0, "other_saddles_that_slow_it": [{"over_r²SCAN's_highest_eV": {"r²SCAN": -0.04, "HSE06": 0.03, "DD-PBE0": 0.05, "HISS": 0.13}, "imaginary_wavenumber_cm⁻¹": 118, "zero-point_change_eV": -0.02, "prefactor_THz": {"100 °C": 18.0, "250 °C": 18.0, "400 °C": 19.0}}], "rates": {"100 °C": {"prefactor_THz": 9.7, "log10_of_the_rate_per_second": {"r²SCAN": 2.8, "HSE06": 3.3, "DD-PBE0": 3.2, "HISS": 2.4, "HSE06, relaxed": 3.5}, "range_in_decades": 1.1}, "250 °C": {"prefactor_THz": 11.0, "log10_of_the_rate_per_second": {"r²SCAN": 5.7, "HSE06": 6.1, "DD-PBE0": 6.0, "HISS": 5.5, "HSE06, relaxed": 6.2}, "range_in_decades": 0.7}, "400 °C": {"prefactor_THz": 11.0, "log10_of_the_rate_per_second": {"r²SCAN": 7.3, "HSE06": 7.6, "DD-PBE0": 7.5, "HISS": 7.2, "HSE06, relaxed": 7.7}, "range_in_decades": 0.5}}, "notes": ["Its rates count the other saddle given too, while the barrier and the prefactor beside them are those of r²SCAN's highest alone. A height over it is from single points at both saddles, as the search left them, with spin tested only at a narrow gap. Relaxed HSE06 takes HSE06's."]}, {"hop": "the vacancy moves", "saddles_on_the_way": 2, "film's_change": {"furthest_move": "O by 2.23 Å", "move_over_0.5_Å": "7 O, 1 Ga and 1 Sn", "bonds_broken": "2 Ga–O and 2 Sn–O", "bonds_made": "2 Ga–O and 4 Sn–O"}, "saddle": {"its_unstable_mode_moves_most": "O", "moving_O's_metals": "Ga at 2.04 Å (5 O), Sn at 2.09 Å (6 O), Sn at 2.31 Å (6 O)", "atoms_within_3.5_Å_of_the_moving_O_xyz": "O 0.00 0.00 0.00; Ga -1.19 -0.88 -1.40; Sn -1.28 -0.19 1.64; Sn 1.59 -1.63 -0.38; O 0.53 -1.34 -2.03; O -2.01 -1.58 0.17; Sn 0.46 2.12 -1.53; O 1.46 2.22 0.27; O 0.31 0.69 2.64; O -1.06 0.55 -2.76; O 3.07 -0.22 -0.36; O -2.88 0.99 0.69; Sn 2.06 1.42 2.04; O -0.84 -2.08 2.41; O 0.27 -3.29 -0.11; Ga -1.26 -3.12 0.92", "imaginary_wavenumber_cm⁻¹": 93}, "end": {"metals_about_the_emptied_site": "GaSn2"}, "end_over_the_start_eV": {"r²SCAN": 0.39, "HSE06": 0.47, "DD-PBE0": 0.5, "HISS": 0.61, "HSE06, relaxed": 0.48}, "barrier_eV": {"r²SCAN": 1.15, "HSE06": 1.23, "DD-PBE0": 1.27, "HISS": 1.4, "HSE06, relaxed": 1.21}, "barrier's_range_across_methods": {"eV": 0.26, "percent_of_their_mean": 21}, "zero-point_change_eV": -0.04, "rates": {"100 °C": {"prefactor_THz": 85.0, "log10_of_the_rate_per_second": {"r²SCAN": -1.6, "HSE06": -2.7, "DD-PBE0": -3.2, "HISS": -5.0, "HSE06, relaxed": -2.4}, "range_in_decades": 3.5}, "250 °C": {"prefactor_THz": 76.0, "log10_of_the_rate_per_second": {"r²SCAN": 2.8, "HSE06": 2.0, "DD-PBE0": 1.7, "HISS": 0.3, "HSE06, relaxed": 2.2}, "range_in_decades": 2.5}, "400 °C": {"prefactor_THz": 72.0, "log10_of_the_rate_per_second": {"r²SCAN": 5.3, "HSE06": 4.6, "DD-PBE0": 4.4, "HISS": 3.3, "HSE06, relaxed": 4.8}, "range_in_decades": 1.9}}}, {"hop": "the vacancy moves", "saddles_on_the_way": 2, "film's_change": {"furthest_move": "O by 1.68 Å", "move_over_0.5_Å": "4 O and 1 Ga", "bonds_broken": "1 Ga–O and 2 Sn–O", "bonds_made": "1 Ga–O and 1 Sn–O"}, "saddle": {"its_unstable_mode_moves_most": "O", "moving_O's_metals": "Sn at 1.97 Å (5 O), Ga at 1.99 Å (5 O)", "atoms_within_3.5_Å_of_the_moving_O_xyz": "O 0.00 0.00 0.00; Sn -0.80 -0.17 -1.80; Ga 1.80 0.64 -0.56; O 0.74 1.08 -2.14; O 2.30 0.77 1.21; Sn -0.33 2.74 0.78; O 0.06 1.66 2.53; Sn 1.45 -2.51 -1.03; O 2.73 -0.95 -1.10; O 0.35 -1.68 -2.58; O -2.15 -1.82 -1.41; Ga 1.42 0.32 2.84; O -2.16 2.12 1.25; O 1.12 -1.55 2.70", "imaginary_wavenumber_cm⁻¹": 167}, "end": {"metals_about_the_emptied_site": "GaSn2"}, "end_over_the_start_eV": {"r²SCAN": 1.28, "HSE06": 1.26, "DD-PBE0": 1.26, "HISS": 1.25, "HSE06, relaxed": 1.26}, "barrier_eV": {"r²SCAN": 1.58, "HSE06": 1.6, "DD-PBE0": 1.61, "HISS": 1.66, "HSE06, relaxed": 1.59}, "barrier's_range_across_methods": {"eV": 0.07, "percent_of_their_mean": 5}, "zero-point_change_eV": -0.01, "rates": {"100 °C": {"prefactor_THz": 27.0, "log10_of_the_rate_per_second": {"r²SCAN": -7.9, "HSE06": -8.1, "DD-PBE0": -8.3, "HISS": -8.9, "HSE06, relaxed": -8.0}, "range_in_decades": 1.0}, "250 °C": {"prefactor_THz": 28.0, "log10_of_the_rate_per_second": {"r²SCAN": -1.8, "HSE06": -1.9, "DD-PBE0": -2.0, "HISS": -2.5, "HSE06, relaxed": -1.8}, "range_in_decades": 0.7}, "400 °C": {"prefactor_THz": 29.0, "log10_of_the_rate_per_second": {"r²SCAN": 1.6, "HSE06": 1.5, "DD-PBE0": 1.4, "HISS": 1.1, "HSE06, relaxed": 1.6}, "range_in_decades": 0.6}}}]}, {"charge": "0", "start": {"vacant_O_site_in_the_perfect_film": {"its_metals_(and_how_many_O_each_has)": "Sn at 1.99 Å (6 O), Sn at 2.13 Å (6 O), Sn at 2.13 Å (7 O)", "Bader_charge_e": -1.29, "electron's_potential_energy_over_the_mean_at_O_eV": 0.19}, "trapped_electrons": {"of_the_highest_filled_level": "Sn with 5 O has 26% (and gains 0.88 e)"}}, "search": "12 relaxations at neighbouring places, 11 NEBs and 13 saddles", "ionising": "It can give electrons to the conduction band. In r²SCAN the lowest such way found has its top 0.00 eV over the start. That is only an upper bound, and has no rate, since the band lies well over its true edge at this k-point. That way is lower than any hop that was found at this charge, so in r²SCAN it would probably ionise first.", "hops": [{"hop": "the vacancy moves", "saddles_on_the_way": 2, "film's_change": {"furthest_move": "O by 2.37 Å", "move_over_0.5_Å": "3 O and 1 Ga", "bonds_broken": "2 Ga–O and 2 Sn–O", "bonds_made": "2 Ga–O and 2 Sn–O"}, "saddle": {"its_unstable_mode_moves_most": "O", "moving_O's_metals": "Ga at 2.05 Å (5 O), Sn at 2.10 Å (6 O), Sn at 2.43 Å (6 O), Sn at 2.45 Å (5 O)", "atoms_within_3.5_Å_of_the_moving_O_xyz": "O 0.00 0.00 0.00; Ga -1.15 -0.98 -1.38; Sn -1.19 -0.30 1.70; Sn 1.64 -1.76 -0.31; Sn 0.56 1.98 -1.33; O 0.59 -1.45 -1.96; O -1.92 -1.69 0.23; O 1.62 2.11 0.46; O 0.43 0.52 2.70; O -1.05 0.32 -2.88; O -2.86 0.90 0.82; O 3.14 -0.38 -0.32; Sn 2.24 1.23 2.16; O -0.78 -2.21 2.48; O 0.32 -3.45 -0.03", "imaginary_wavenumber_cm⁻¹": 158}, "end": {"trapped_electrons": {"of_the_highest_filled_level": "Sn with 4 O has 31% (and gains 0.88 e)"}, "metals_about_the_emptied_site": "GaSn2"}, "end_over_the_start_eV": {"r²SCAN": -0.09, "HSE06": -0.21, "DD-PBE0": -0.24, "HISS": -0.29, "HSE06, relaxed": -0.19}, "barrier_eV": {"r²SCAN": 0.64, "HSE06": 0.82, "DD-PBE0": 0.96, "HISS": 1.28}, "barrier's_range_across_methods": {"eV": 0.64, "percent_of_their_mean": 69}, "zero-point_change_eV": -0.05, "rates": {"100 °C": {"prefactor_THz": 42.0, "log10_of_the_rate_per_second": {"DD-PBE0": 0.7}}, "250 °C": {"prefactor_THz": 35.0, "log10_of_the_rate_per_second": {"DD-PBE0": 4.3}}, "400 °C": {"prefactor_THz": 33.0, "log10_of_the_rate_per_second": {"DD-PBE0": 6.4}}}, "notes": ["At the saddle, in r²SCAN, HSE06, HISS and relaxed HSE06, the highest filled level lies over the conduction edge or within 0.3 eV of it, so in a larger cell the band may take its electrons.", "At the saddle, relaxing in HSE06 led to another structure, with a move of 0.8 Å, so that has no value.", "At the end, in r²SCAN, the highest filled level lies over the conduction edge or within 0.3 eV of it, so in a larger cell the band may take its electrons."]}], "notes": ["The search went on past any minimum in which its electrons stayed on the same two metals, or in the same lone pair of a Sn, Sb or Ge, and counted that as its own site.", "At the start, in r²SCAN, the highest filled level lies over the conduction edge or within 0.3 eV of it, so in a larger cell the band may take its electrons."]}], "note_on_the_runs": "A run of rough relaxations has up to four, with the time of all and the steps of the longest.", "run_times": ["rough r²SCAN relaxations of a search, in our DFT code, 6 runs (153 atoms): 346 to 1,019 s each on 4 vCPUs (AMD EPYC, Intel Xeon).", "rough r²SCAN bands, with their saddles and descents, in our DFT code, 26 runs (153 atoms): 169 to 2,555 s each on 4 vCPUs (AMD EPYC, Intel Xeon).", "r²SCAN saddle search and single point, in our DFT code, 4 runs (153 atoms): 148 to 662 s each on 8 vCPUs (AMD EPYC, Intel Xeon).", "single points in HSE06, DD-PBE0, HISS, with the search for lower states, in our DFT code, 7 runs (153 atoms): 542 to 1,880 s each on 16 vCPUs (AMD EPYC, Intel Xeon).", "HSE06 saddle search and single point, in our DFT code, 4 runs (153 atoms): 603 to 2,138 s each on 16 vCPUs (AMD EPYC).", "r²SCAN relaxation and single point, in our DFT code, 5 runs (153 atoms): 128 to 487 s each on 8 vCPUs (AMD EPYC, Intel Xeon).", "HSE06 relaxation and single point, in our DFT code, 4 runs (153 atoms): 336 to 743 s each on 16 vCPUs (AMD EPYC, Intel Xeon).", "the whole cell's rough r²SCAN force constants, by finite differences, in our DFT code, 7 runs (153 atoms): 134 to 163 s each on one H100.", "single points in HSE06, DD-PBE0, HISS, with the search for lower states, in our DFT code (153 atoms): 2,329 s on 32 vCPUs (AMD EPYC).", "single points in r²SCAN, HSE06, DD-PBE0, HISS, with the search for lower states, in our DFT code, 2 runs (153 atoms): 47 to 50 s each on one H100."]}